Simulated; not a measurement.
{"material": "Pm-3m TbMg(111) on C2/m ZnV₂O₆(201)", "family": "metals on semiconductors and insulators", "design": {"substrate": "ZnV2O6", "film": "TbMg", "fit": 1}, "method": "One abrupt interface between two stoichiometric slabs in vacuum, at 0 K, with the film strained to the substrate. Indices are on the axes of each space group's standard setting. Each crystal was relaxed beforehand in r²SCAN+rVV10 in VASP. The learned potential PET-MAD ranked its faces and endings, and with D3 chose the arrangement, and but for magnetic metals and some other magnets set the film's thinning and inner displacements and each slab's far face, which DFT holds as they are. r²SCAN+rVV10 in our DFT code (PAW, 480 eV, dipole correction) relaxed up to 6 Å on each side of the interface, and the same atoms of each slab alone, for up to three pairs of endings. The values are those of the pair with the highest work of separation less the cost of its two cuts, which is the potential's less what the bare slabs gain in DFT. Band edges are those of the unstrained bulk crystals in HSE06, plus any spin–orbit shift from r²SCAN in VASP, lined up by the atoms' potentials in each slab's middle, and followed to the interface along any field there.", "check_against_measurements": {"summary": "The barriers were compared with published measurements on 249 pairs, whatever face was measured and with a pair's two barriers related by its measured gap, and were 0.45 eV off for electrons and 0.53 for holes (root mean square), with the largest misses on wide gaps. Their differences between two substrates under one metal beat predicting none, though for electrons only narrowly without the gaps of over 5 eV, but those between two metals on one substrate didn't: they were 0.44 eV off against 0.38, though 70% of those measured at 0.2 eV or more had the right sign. The works were compared with those of 62 pairs, mostly from liquid drops on ceramics or glass and then raised by 28% (the median by which the solid metals' calculated surface energies exceed their liquids' measured surface tensions), and were 0.76 J/m² too high on average, most of all on nitrides, SiC and diamond, and their differences were worse than predicting none (1.04 against 0.54 J/m²). The dipole is unchecked. Where two metals' barriers were calculated to differ by 0.65 eV or more, the measured difference was typically a third of that, so a ranking of metals is the calculation's, and may not hold in real contacts. The 25 electron barriers that were calculated at 0.6 eV or less, with 1.5 eV or more for holes, were 0.5 eV too low on average. About a fifth of the library was added after this comparison: most of its magnets, ordered alloys and semimetals, every crystal of over 24 atoms, and those with Pr, Nd or a noble gas. Eleven electron barriers with those metals, seven of them Cr's, were then 0.77 eV off, or 0.43 without Cr on BN, which was 2.2 eV too low. Three more were stopped unfinished.", "properties": {"electron barrier": {"bar": "missed, with an error in a change of substrate of 0.63 eV, against a bar of 0.40 and 1.31 for predicting no change", "least_change_taken_as_resolved": "0.65 eV"}, "hole barrier": {"bar": "missed, with an error in a change of substrate of 0.80 eV, against a bar of 0.40 and 1.71 for predicting no change", "least_change_taken_as_resolved": "0.8 eV"}}, "failed": {"a barrier's change between two metals on one substrate": "an error of 0.44 eV, against a bar of 0.40 and 0.38 for predicting no change", "work of separation": "an error in a change of 1.04 J/m², against a bar of 0.45 and 0.54 for predicting no change"}}, "known_limit": "Against measurements of liquid metals on crystals with a gap, this method's works of separation did worse than predicting no change. They are those of ideal, clean faces, and can be many times the measured ones, above all on diamond, SiC and nitrides. Where our DFT code holds a lanthanide's 4f shell in the core, it uses pslibrary's PAW files with an added f projector. That projector was set by agreement with VASP, so a repeat in VASP isn't wholly independent. Our DFT code often warns that a k-mesh, which is shifted off Γ, lacks the crystal's symmetry. For 107 bulk crystals with that warning, the HSE06 gaps were within 0.1 eV of VASP's. Its effect on the slabs is untested.", "warnings": ["The 4f electrons of Tb are held in the core, as for a trivalent atom, by pslibrary's PAW files with an added f projector that was set by agreement with VASP.", "Nothing tests how far the two crystals would react in time, or whether this interface could be grown. Other faces, endings or oxygen contents can give very different values."], "caution": "Some of these results are doubtful; see the notes after them.", "substrate": {"formula": "ZnV2O6", "space_group": "C2/m", "lattice_lengths_A": [9.21, 3.495, 6.505], "face": "(201)", "cells_in_the_ending": 1, "outer_planes_before_relaxing": "O, O at 1.0 Å, ZnV₂O at 1.7 Å, O at 1.9 Å", "on_the_relaxed_bare_face": "each element's outermost atom lies at a depth of 0.0 Å for O, 1.5 Å for V and 2.1 Å for Zn", "hse06_gap_eV": 3.58, "r2scan_rvv10_gap_without_spin_orbit_coupling_eV": 2.41, "spin_orbit_coupling_included": true, "bare_ionisation_energy_eV": 9.23, "bare_electron_affinity_eV": 5.65}, "film": {"formula": "TbMg", "space_group": "Pm-3m", "lattice_lengths_A": [3.788, 3.788, 3.788], "face": "(111)", "cells_in_the_ending": 1, "outer_planes_before_relaxing": "Tb, Mg at 1.1 Å, Tb at 2.2 Å", "on_the_relaxed_bare_face": "each element's outermost atom lies at a depth of 0.0 Å for Tb and 1.0 Å for Mg", "note": "The lattice lengths are the unstrained crystal's, and the bare levels the strained film's.", "bare_work_function_eV": 2.72}, "fit": "4 cells of TbMg(111) on 3 of ZnV₂O₆(201), with [1-10] along [010], in 97.7 Å² and 237 atoms; the film is strained by +0.4% and −2.1% in the plane and +0.4% along its normal", "values": {"electron_barrier_eV": 0.35, "hole_barrier_eV": 3.24, "work_of_separation_J_per_m2": 5.0, "shortest_distance_across_A": 1.95, "interface_dipole_eV": -3.28}, "standard_errors": {"electron_barrier_eV": 0.2, "hole_barrier_eV": 0.2, "interface_dipole_eV": 0.2}, "definitions": {"electron_barrier_eV": "The substrate's conduction edge less the Fermi level.", "hole_barrier_eV": "The Fermi level less the substrate's valence edge.", "work_of_separation_J_per_m2": "The energy to part the interface into two relaxed slabs, with the film still strained.", "shortest_distance_across_A": "The shortest distance between an atom of the substrate and one of the film.", "interface_dipole_eV": "How far joining raises the film's levels against the substrate's, from where a common vacuum level puts them.", "standard_errors": "Rough allowances for tied endings, a field in a slab, charge in r²SCAN's bands or a semimetal's gap on the k-mesh. They aren't statistical, and leave out the method's own error."}, "search": ["the learned potential PET-MAD, with D3's dispersion, relaxed 32 placings of 2 pairs of endings, and has a work of separation of 4.30 J/m² for this one", "ZnV₂O₆ ends, before relaxing and in one cell of its face, in O, O at 1.0 Å, ZnV₂O at 1.7 Å, O at 1.9 Å", "TbMg ends, before relaxing and in one cell of its face, in Tb, Mg at 1.1 Å, Tb at 2.2 Å", "the potential has no spin, and was given Y in place of Tb"], "other_endings": ["in the same DFT with TbMg ending in Mg, Tb at 1.1 Å, Mg at 2.2 Å, which ranks 1.91 J/m² behind: electron barrier 0.38 eV, hole barrier 3.20 eV, dipole −2.44 eV and work of separation 3.08 J/m², with a bare work function of 3.59 eV for TbMg and Mg–O nearest across (its joined cell's furthest atom, of Mg, moved 1.73 Å; less sure, for charge in r²SCAN's own bands, a rearranged joined cell and the start of a reaction or of mixing)"], "bonding": "shortest distance across 1.95 Å (Mg–O, the film's atom first); contacts within 1.17 times their covalent radii and 0.7 Å of both atoms' shortest: Mg–O 11.3 per nm² at 1.95–2.11 Å, Tb–O 29.7 per nm² at 2.08–2.87 Å", "structure": {"cell_A": [[-10.486, 0.0, 0.0], [-5.243, -9.317, 0.0], [0.0, 0.0, 48.0]], "symbols": "O O O V Zn V O O O O O O V Zn V O O O O O O V Zn V O O O O O O V Zn V O O O O O O V Zn V O O O O O O V Zn V O O O O O O V Zn V O O O O O O V Zn V O O O O O O V Zn V O O O O O O V Zn V O O O O O O V Zn V O O O O O O V Zn V O O O O O O V Zn V O O O O O O V Zn V O O O O O O V Zn V O O O O O O V Zn V O O O O O O V Zn V O O O O O O V Zn V O O O O O O V Zn V O O O O O O V Zn V O O O O O O V Zn V O O O Mg Tb Mg Tb Mg Tb Mg Tb Mg Tb Mg Tb Mg Tb Mg Tb Mg Tb Mg Tb Mg Tb Mg Tb Mg Tb Mg Tb Mg Tb Mg Tb Mg Tb Mg Tb Mg Tb Mg Tb Mg Tb Mg Tb Mg Tb Mg Tb", "substrate_atoms": 189, "positions_from_the_learned_potential_A": [[-10.49, -3.85, 7.23], [-10.48, -8.57, 8.51], [-10.48, -1.28, 8.78], [-10.49, -3.48, 8.75], [-10.48, -6.87, 9.38], [-1.74, -0.8, 9.18], [-1.75, -2.87, 9.05], [-10.49, -5.0, 9.6], [-12.23, -7.27, 10.39], [-1.74, -0.56, 10.82], [-10.49, -2.84, 11.42], [-12.23, -4.88, 11.88], [-12.23, -6.97, 12.05], [-10.48, -1.01, 12.07], [-10.49, -4.33, 12.13], [-10.49, -6.48, 12.24], [-12.23, -8.49, 12.77], [-1.75, -1.49, 13.32], [-10.49, -4.05, 13.77], [-12.23, -6.37, 14.33], [-10.49, -8.41, 14.86], [-1.75, -1.19, 14.96], [-12.23, -4.53, 15.03], [-12.23, -7.88, 15.09], [-10.49, -0.66, 15.19], [-1.75, -2.7, 15.72], [-10.49, -5.02, 16.28], [-12.23, -7.57, 16.74], [-1.75, -0.57, 17.3], [-10.49, -2.61, 17.83], [-10.49, -4.71, 17.92], [-10.49, -8.06, 17.99], [-1.75, -2.09, 18.06], [-12.23, -4.19, 18.15], [-10.49, -6.22, 18.68], [-12.23, -8.54, 19.24], [-1.75, -1.78, 19.7], [-10.49, -4.1, 20.26], [-12.23, -6.14, 20.79], [-12.23, -8.24, 20.89], [-10.49, -2.27, 20.95], [-10.49, -5.61, 21.02], [-10.49, -7.71, 21.12], [-10.49, -0.43, 21.64], [-1.75, -2.75, 22.21], [-10.53, -5.33, 22.72], [-12.17, -7.63, 23.27], [-1.69, -0.55, 23.76], [-1.77, -2.52, 23.85], [-12.36, -5.76, 23.74], [-12.18, -9.19, 23.9], [-10.51, -2.11, 24.53], [-12.3, -4.12, 24.93], [-9.71, -6.59, 25.41], [-12.29, -8.88, 25.71], [-1.78, -2.48, 27.3], [-10.48, -4.66, 27.26], [-9.25, -6.08, 26.94], [-10.5, -8.86, 26.46], [-12.58, -4.43, 26.74], [-12.59, -6.31, 26.78], [-10.09, -7.77, 28.06], [-12.54, -4.65, 28.88], [-6.99, -3.85, 7.23], [-6.99, -8.57, 8.51], [-6.99, -1.28, 8.78], [-6.99, -3.48, 8.75], [-6.99, -6.87, 9.38], [-8.74, -0.8, 9.18], [-8.74, -2.87, 9.05], [-6.99, -5.0, 9.6], [-8.74, -7.27, 10.39], [-8.73, -0.56, 10.82], [-6.99, -2.84, 11.42], [-8.74, -4.88, 11.88], [-8.74, -6.97, 12.05], [-6.98, -1.01, 12.07], [-6.99, -4.33, 12.13], [-6.99, -6.48, 12.24], [-8.74, -8.49, 12.77], [-8.74, -1.49, 13.32], [-6.99, -4.05, 13.77], [-8.74, -6.37, 14.33], [-6.99, -8.41, 14.86], [-8.74, -1.19, 14.96], [-8.74, -4.53, 15.03], [-8.74, -7.88, 15.09], [-6.99, -0.66, 15.19], [-8.74, -2.7, 15.72], [-6.99, -5.02, 16.28], [-8.74, -7.57, 16.74], [-8.74, -0.57, 17.3], [-6.99, -2.61, 17.83], [-6.99, -4.71, 17.92], [-6.99, -8.06, 17.99], [-8.74, -2.09, 18.06], [-8.74, -4.19, 18.15], [-6.99, -6.22, 18.68], [-8.74, -8.54, 19.24], [-8.74, -1.78, 19.7], [-6.99, -4.1, 20.26], [-8.74, -6.14, 20.79], [-8.74, -8.24, 20.89], [-6.99, -2.27, 20.95], [-6.99, -5.61, 21.02], [-6.99, -7.71, 21.12], [-6.99, -0.43, 21.64], [-8.74, -2.75, 22.21], [-7.05, -5.32, 22.71], [-8.48, -7.68, 23.37], [-8.76, -0.37, 23.84], [-8.73, -2.33, 23.79], [-8.82, -5.78, 23.74], [-8.5, -9.09, 24.25], [-6.98, -1.93, 24.25], [-8.72, -4.01, 24.7], [-6.27, -6.23, 25.58], [-7.9, -8.69, 25.91], [-9.57, -2.25, 27.51], [-7.13, -3.37, 26.83], [-6.52, -7.55, 26.56], [-11.02, -1.42, 26.33], [-8.9, -3.82, 26.43], [-7.68, -6.64, 27.89], [-2.36, -0.18, 29.22], [-7.56, -3.61, 29.53], [-3.5, -3.85, 7.23], [-13.98, -8.57, 8.51], [-3.49, -1.28, 8.78], [-3.5, -3.48, 8.75], [-13.98, -6.87, 9.38], [-5.24, -0.8, 9.18], [-5.24, -2.87, 9.05], [-3.5, -5.0, 9.6], [-5.24, -7.27, 10.39], [-5.24, -0.56, 10.82], [-3.5, -2.84, 11.42], [-5.24, -4.88, 11.88], [-5.24, -6.97, 12.05], [-3.49, -1.01, 12.07], [-3.5, -4.33, 12.13], [-13.98, -6.48, 12.24], [-5.24, -8.49, 12.77], [-5.24, -1.49, 13.32], [-3.5, -4.05, 13.77], [-5.24, -6.37, 14.33], [-13.98, -8.41, 14.86], [-5.24, -1.19, 14.96], [-5.24, -4.53, 15.03], [-5.24, -7.88, 15.09], [-3.5, -0.66, 15.19], [-5.24, -2.7, 15.72], [-3.5, -5.02, 16.28], [-5.24, -7.57, 16.74], [-5.24, -0.57, 17.3], [-3.5, -2.61, 17.83], [-3.5, -4.71, 17.92], [-13.98, -8.06, 17.99], [-5.24, -2.09, 18.06], [-5.24, -4.19, 18.15], [-13.98, -6.22, 18.68], [-5.24, -8.54, 19.24], [-5.24, -1.78, 19.7], [-3.5, -4.1, 20.26], [-5.24, -6.14, 20.79], [-5.24, -8.24, 20.89], [-3.5, -2.27, 20.95], [-3.5, -5.61, 21.02], [-13.98, -7.71, 21.12], [-3.5, -0.43, 21.64], [-5.24, -2.75, 22.21], [-3.5, -5.2, 22.64], [-5.35, -7.62, 23.21], [-5.07, -0.2, 24.27], [-5.18, -2.13, 23.74], [-5.28, -5.63, 23.69], [-5.24, -9.19, 23.65], [-3.43, -2.0, 24.41], [-5.3, -3.84, 24.55], [-3.73, -6.39, 24.83], [-5.25, -8.92, 25.87], [-5.06, -1.44, 27.0], [-4.06, -4.1, 26.82], [-3.86, -5.94, 26.4], [-13.94, -8.7, 26.54], [-5.46, -2.99, 26.11], [-4.93, -6.81, 27.78], [-13.3, -8.63, 28.5], [-4.65, -3.64, 29.38], [-3.47, -4.83, 40.77], [-11.33, -3.24, 39.73], [-11.33, -6.32, 38.94], [-3.47, -4.76, 37.71], [-11.33, -3.19, 36.54], [-11.34, -6.28, 35.52], [-3.47, -4.72, 34.42], [-11.3, -3.13, 33.26], [-11.27, -6.19, 32.25], [-3.22, -4.53, 30.71], [-11.0, -3.3, 28.71], [-11.89, -6.83, 28.72], [-8.71, -4.83, 40.77], [-6.09, -3.24, 39.73], [-6.09, -6.32, 38.94], [-8.71, -4.76, 37.71], [-6.09, -3.19, 36.54], [-6.09, -6.28, 35.52], [-8.72, -4.72, 34.42], [-6.16, -3.22, 33.54], [-6.05, -6.23, 31.97], [-8.64, -4.53, 31.11], [-5.97, -2.91, 30.6], [-6.19, -4.9, 28.23], [-0.84, -0.17, 40.77], [-13.95, -7.9, 39.73], [-8.71, -1.67, 38.94], [-0.85, -0.1, 37.71], [-13.95, -7.85, 36.54], [-8.72, -1.62, 35.52], [-0.85, -0.07, 34.42], [-13.97, -7.73, 33.09], [-8.64, -1.47, 32.28], [-1.19, -0.41, 30.93], [-14.8, -7.69, 29.54], [-8.21, -1.5, 28.95], [-6.09, -0.17, 40.77], [-8.71, -7.9, 39.73], [-3.46, -1.67, 38.94], [-6.09, -0.1, 37.71], [-8.71, -7.85, 36.54], [-3.47, -1.62, 35.52], [-6.09, -0.07, 34.42], [-8.65, -7.79, 33.25], [-3.63, -1.71, 32.42], [-11.18, -9.17, 31.33], [-8.5, -7.77, 29.33], [-3.52, -1.87, 28.44]], "relaxed_positions_A": [[-10.49, -3.85, 7.23], [-10.48, -8.57, 8.51], [-10.48, -1.28, 8.78], [-10.49, -3.48, 8.75], [-10.48, -6.87, 9.38], [-1.74, -0.8, 9.18], [-1.75, -2.87, 9.05], [-10.49, -5.0, 9.6], [-12.23, -7.27, 10.39], [-1.74, -0.56, 10.82], [-10.49, -2.84, 11.42], [-12.23, -4.88, 11.88], [-12.23, -6.97, 12.05], [-10.48, -1.01, 12.07], [-10.49, -4.33, 12.13], [-10.49, -6.48, 12.24], [-12.23, -8.49, 12.77], [-1.75, -1.49, 13.32], [-10.49, -4.05, 13.77], [-12.23, -6.37, 14.33], [-10.49, -8.41, 14.86], [-1.75, -1.19, 14.96], [-12.23, -4.53, 15.03], [-12.23, -7.88, 15.09], [-10.49, -0.66, 15.19], [-1.75, -2.7, 15.72], [-10.49, -5.02, 16.28], [-12.23, -7.57, 16.74], [-1.75, -0.57, 17.3], [-10.49, -2.61, 17.83], [-10.49, -4.71, 17.92], [-10.49, -8.06, 17.99], [-1.75, -2.09, 18.06], [-12.23, -4.19, 18.15], [-10.49, -6.22, 18.68], [-12.23, -8.54, 19.24], [-1.75, -1.78, 19.7], [-10.49, -4.1, 20.26], [-12.23, -6.14, 20.79], [-12.23, -8.24, 20.89], [-10.49, -2.27, 20.95], [-10.49, -5.61, 21.02], [-10.49, -7.71, 21.12], [-10.49, -0.43, 21.64], [-1.75, -2.75, 22.21], [-10.52, -5.31, 22.72], [-12.15, -7.63, 23.28], [-1.96, -0.55, 23.86], [-1.83, -2.47, 23.85], [-12.34, -5.74, 23.83], [-12.13, -9.23, 23.84], [-10.49, -1.96, 24.37], [-12.17, -4.02, 24.89], [-9.48, -6.53, 25.37], [-12.37, -8.91, 25.87], [-1.54, -2.28, 27.18], [-10.1, -4.6, 27.61], [-9.04, -6.05, 26.93], [-10.36, -8.6, 26.39], [-12.37, -4.19, 26.71], [-12.2, -6.02, 26.74], [-10.06, -7.49, 27.97], [-12.44, -4.12, 28.85], [-6.99, -3.85, 7.23], [-6.99, -8.57, 8.51], [-6.99, -1.28, 8.78], [-6.99, -3.48, 8.75], [-6.99, -6.87, 9.38], [-8.74, -0.8, 9.18], [-8.74, -2.87, 9.05], [-6.99, -5.0, 9.6], [-8.74, -7.27, 10.39], [-8.73, -0.56, 10.82], [-6.99, -2.84, 11.42], [-8.74, -4.88, 11.88], [-8.74, -6.97, 12.05], [-6.98, -1.01, 12.07], [-6.99, -4.33, 12.13], [-6.99, -6.48, 12.24], [-8.74, -8.49, 12.77], [-8.74, -1.49, 13.32], [-6.99, -4.05, 13.77], [-8.74, -6.37, 14.33], [-6.99, -8.41, 14.86], [-8.74, -1.19, 14.96], [-8.74, -4.53, 15.03], [-8.74, -7.88, 15.09], [-6.99, -0.66, 15.19], [-8.74, -2.7, 15.72], [-6.99, -5.02, 16.28], [-8.74, -7.57, 16.74], [-8.74, -0.57, 17.3], [-6.99, -2.61, 17.83], [-6.99, -4.71, 17.92], [-6.99, -8.06, 17.99], [-8.74, -2.09, 18.06], [-8.74, -4.19, 18.15], [-6.99, -6.22, 18.68], [-8.74, -8.54, 19.24], [-8.74, -1.78, 19.7], [-6.99, -4.1, 20.26], [-8.74, -6.14, 20.79], [-8.74, -8.24, 20.89], [-6.99, -2.27, 20.95], [-6.99, -5.61, 21.02], [-6.99, -7.71, 21.12], [-6.99, -0.43, 21.64], [-8.74, -2.75, 22.21], [-7.0, -5.3, 22.68], [-8.43, -7.47, 23.21], [-8.73, -0.35, 23.89], [-8.61, -2.25, 23.78], [-8.79, -5.56, 23.71], [-8.52, -8.71, 24.31], [-6.7, -1.95, 24.42], [-8.69, -3.85, 24.84], [-5.41, -6.4, 26.7], [-8.01, -8.69, 26.1], [-9.24, -2.08, 27.47], [-6.86, -3.21, 26.9], [-6.56, -7.76, 26.73], [-10.65, -1.35, 26.3], [-8.65, -3.79, 26.59], [-7.57, -6.81, 28.01], [-2.78, -0.35, 29.45], [-7.74, -4.08, 29.52], [-3.5, -3.85, 7.23], [-13.98, -8.57, 8.51], [-3.49, -1.28, 8.78], [-3.5, -3.48, 8.75], [-13.98, -6.87, 9.38], [-5.24, -0.8, 9.18], [-5.24, -2.87, 9.05], [-3.5, -5.0, 9.6], [-5.24, -7.27, 10.39], [-5.24, -0.56, 10.82], [-3.5, -2.84, 11.42], [-5.24, -4.88, 11.88], [-5.24, -6.97, 12.05], [-3.49, -1.01, 12.07], [-3.5, -4.33, 12.13], [-13.98, -6.48, 12.24], [-5.24, -8.49, 12.77], [-5.24, -1.49, 13.32], [-3.5, -4.05, 13.77], [-5.24, -6.37, 14.33], [-13.98, -8.41, 14.86], [-5.24, -1.19, 14.96], [-5.24, -4.53, 15.03], [-5.24, -7.88, 15.09], [-3.5, -0.66, 15.19], [-5.24, -2.7, 15.72], [-3.5, -5.02, 16.28], [-5.24, -7.57, 16.74], [-5.24, -0.57, 17.3], [-3.5, -2.61, 17.83], [-3.5, -4.71, 17.92], [-13.98, -8.06, 17.99], [-5.24, -2.09, 18.06], [-5.24, -4.19, 18.15], [-13.98, -6.22, 18.68], [-5.24, -8.54, 19.24], [-5.24, -1.78, 19.7], [-3.5, -4.1, 20.26], [-5.24, -6.14, 20.79], [-5.24, -8.24, 20.89], [-3.5, -2.27, 20.95], [-3.5, -5.61, 21.02], [-13.98, -7.71, 21.12], [-3.5, -0.43, 21.64], [-5.24, -2.75, 22.21], [-3.5, -5.24, 22.66], [-5.35, -7.74, 23.26], [-5.0, 0.13, 24.37], [-5.07, -1.67, 23.46], [-5.12, -5.87, 23.71], [-5.39, -9.44, 23.55], [-3.7, -2.32, 24.53], [-5.6, -4.36, 24.79], [-3.5, -6.3, 25.01], [-5.33, -8.85, 25.75], [-5.12, -1.26, 26.92], [-3.9, -3.89, 26.78], [-3.58, -5.72, 26.76], [-14.07, -8.15, 25.35], [-5.3, -2.92, 25.5], [-3.66, -6.19, 28.68], [-12.58, -8.64, 29.11], [-4.87, -3.42, 29.36], [-3.84, -4.78, 40.76], [-11.7, -3.19, 39.72], [-11.7, -6.27, 38.92], [-3.84, -4.71, 37.7], [-11.7, -3.14, 36.52], [-11.71, -6.23, 35.5], [-3.84, -4.67, 34.4], [-11.67, -3.06, 33.28], [-11.73, -6.16, 32.35], [-3.43, -4.6, 30.43], [-10.73, -2.95, 28.68], [-11.76, -6.42, 28.79], [-9.08, -4.78, 40.76], [-6.46, -3.19, 39.72], [-6.46, -6.27, 38.92], [-9.08, -4.71, 37.7], [-6.46, -3.14, 36.52], [-6.47, -6.23, 35.5], [-9.09, -4.67, 34.4], [-6.52, -3.13, 33.5], [-6.31, -6.21, 32.1], [-8.97, -4.73, 31.06], [-6.41, -2.95, 30.47], [-6.2, -4.92, 28.15], [-1.22, -0.12, 40.76], [-14.32, -7.85, 39.72], [-9.08, -1.62, 38.92], [-1.22, -0.05, 37.7], [-14.33, -7.8, 36.52], [-9.09, -1.57, 35.5], [-1.22, -0.01, 34.4], [-14.34, -7.81, 33.24], [-9.05, -1.57, 32.11], [-1.38, -0.21, 31.01], [-14.45, -7.88, 29.72], [-7.28, -1.02, 27.54], [-6.46, -0.12, 40.76], [-9.08, -7.85, 39.72], [-3.84, -1.62, 38.92], [-6.46, -0.05, 37.7], [-9.08, -7.8, 36.52], [-3.84, -1.57, 35.5], [-6.47, -0.01, 34.4], [-9.0, -7.7, 33.23], [-4.0, -1.64, 32.32], [-11.8, -9.04, 31.1], [-8.68, -7.84, 29.35], [-3.48, -1.99, 28.16]], "largest_force_eV_per_A": 0.054}, "notes_on_the_results": {"warnings": ["The Fermi level has reached r²SCAN's own conduction band, whose carriers hold it back, so the barriers are less sure. The edges are read just behind the relaxed atoms.", "The joined cell has rearranged, moving an atom of O in ZnV₂O₆ by 3.1 Å and an atom of Tb in TbMg by 2.3 Å, and another search could end elsewhere.", "The crystals have begun to react or mix, and the values include that. These atoms have lost at least half of their shortest bonds to their own crystal, and are bonded to the other: 5 O of ZnV₂O₆ (from V to Mg)."]}, "run_times": ["structure search with the learned potential PET-MAD and D3 (237 atoms): 990 s on 16 vCPUs (AMD EPYC).", "r²SCAN+rVV10 potentials and edges of a bulk crystal in our DFT code (9 atoms): 8 s on 16 vCPUs (AMD EPYC).", "HSE06 band edges of a bulk crystal in our DFT code (9 atoms): 9 s on 16 vCPUs (AMD EPYC).", "r²SCAN+rVV10 relaxation of a slab in our DFT code, 6 runs (48 to 237 atoms): 68 to 3,236 s each on 16 vCPUs (Intel Xeon).", "r²SCAN+rVV10 single point of a slab in our DFT code, 2 runs (237 atoms): 498 to 757 s each on 60 vCPUs (Intel Xeon).", "r²SCAN+rVV10 single point of a slab in our DFT code, 3 runs (48 to 189 atoms): 41 to 328 s each on 16 vCPUs (AMD EPYC, Intel Xeon)."]}